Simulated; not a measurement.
{"property": "binding of a point defect to a dislocation", "host": "Ta", "host_structure": "bcc", "dislocation": "⟨100⟩ edge dislocation", "burgers_vector": "⟨100⟩, 3.28 Å long", "line": "⟨011⟩", "glide_plane": "{011}", "defect": "Co in place of Ta", "series": ["Substitutes for Ta, and its vacancy, at the ⟨100⟩ edge dislocation in Ta, by defect", "Co in place of Ta at the dislocations of Ta, by dislocation", "Substitutional Co at the ⟨100⟩ edge dislocation in bcc elements, by host"], "definition": "The defect's energy in the perfect crystal less that at its best place found at the core, each over the same cell without it, so that a positive value means attraction. The defect is defined by the atoms added and removed, and may take any shape.", "cell": "A periodic cell of 408 atoms, 9.3 Å long along the line, has two straight dislocations of opposite sign. Each lies 19 Å from the nearest other, and the cell was strained to cancel its mean normal stresses across the line, which leaves shear stresses of up to 0.1 GPa. One dislocation takes the defect.", "method": "Plane-wave PAW DFT in our DFT code, at 0 K, with no vibrations or spin–orbit coupling. Every run has a cutoff of 330 eV (the middle of its fade, and below the program's default for many elements), with our DFT code's larger frozen core for Ta, and Gaussian smearing of 0.25 eV. PBEsol relaxed the structures, at its own lattice. The values in r²SCAN and RPBE are single points on those, scaled to each one's own volume. Each supercell's energy follows our DFT code's search for lower electronic states, magnetic ones included. The reference is a perfect supercell of 252 atoms with the same length along the line. Forces are under 0.02 eV/Å, with the atoms over 11 Å across the line from the defect held, on a 1×1×2 k-mesh that is shifted by a quarter step. Half-shifted meshes of 2×2×7 and 3×3×7 in the two cells, run from the same moments with no new search, change PBEsol's binding by +0.01 eV, which is added to each method's value. They also decide between places within 0.08 eV.", "search": "At the core the learned potential PET-OMat made 47 relaxations, from unlike sites and from random leaps. DFT relaxed 4 structures: the lowest of those and some sites picked for their strain or bonding. The perfect crystal was searched likewise, with 1 in DFT.", "known_errors": "This kind of calculation narrowly missed its check against measurements. r²SCAN gave 9 of 13 bindings within a factor of 1.5 (median error 18%), while H in Al, N in Fe, O in Ta and Ag in Al were 36 to 70% too weak. Differences between like cases had 13 of 16 signs right, but a median error of 53%, where 50% was allowed. That covers only the hosts Al, Fe, Ni, Cu, Ag, Ta and W. In a test with embedded-atom potentials, this cell bound a vacancy 25% more strongly in W and 1% more strongly in Fe than a cell over twice as wide. In 5 DFT repeats, a line at least half as long again changed the binding by 0.015 eV (3%) on average. In 11 random cases, a search twice as wide and from another seed changed none by over 0.03 eV (3%). On nine bindings in Al, Cu, Mo and W, eight of them in smaller cells, r²SCAN in VASP differed by 0.012 eV (2%) on average, and by at most 0.035 eV (9%). On 27 in Al, Nb and Ta it differed by 0.029 eV (4%) on average, and most for Fe, whose moments differed too: by 0.12 eV (14%) in Ta, and by 0.23 eV in Nb, where our DFT code found no binding. In 58 tests of r²SCAN, PBEsol and RPBE on small cells, these settings gave forces within 0.5% of those at 600 eV with the default cores.", "binding_energy_eV": {"PBEsol": 1.79, "r²SCAN": 1.69, "RPBE": 1.66}, "agreement": "All find attraction. They span 0.13 eV, or 8% of their mean size.", "by_place": {"about": "PBEsol's binding at each unlike place that it relaxed, on the relaxations' mesh, plus the finer meshes' change of the best place's binding. So the other rows can be 0.1 eV off.", "columns": ["x from the core's middle (Å)", "y", "the clean site's volume (% over the crystal's)", "nearest atoms", "binding (eV)"], "rows": [[0.4, -1.3, -9.6, "10 Ta at 2.48–3.09 Å", 1.79], [-1.2, -1.3, -3.0, "9 Ta at 2.43–2.90 Å", 1.71], [-13.6, -0.2, 0.0, "14 Ta at 2.75–3.30 Å", -0.02, "between the dislocations"], [1.5, 1.6, 23.6, "5 Ta at 2.43–2.77 Å", -0.39]]}, "structures_in_PBEsol": {"about": "Of the main states. Atoms are given in Å from the guest, with z along the line, and at the core y normal to {011}. The crystal's nearest neighbours are 2.84 Å apart. A Löwdin charge depends on its basis, and suits only a comparison of the two places.", "clean_core": {"atoms_unlike_the_crystal's_by_common_neighbour_analysis_in_4.64_ang_of_line": {"other": 10}}, "at_the_core": {"ang_from_the_core's_middle": 1.4, "side": "the extra half-plane's (compressed)", "clean_site's_Voronoi_volume_percent_over_the_crystal's": -9.6, "nearest_atoms": "10 Ta at 2.48–3.09 Å", "ang_off_its_site": 0.17, "host_atoms_that_moved_over_0.3_bonds": 0, "Lowdin_charge_e": 0.42, "moment_added_to_the_cell_muB": 0.0, "atoms": ["Co 0.00 0.00 0.00", "Ta 1.54 -1.95 0.00", "Ta -1.55 -1.96 0.00", "Ta 0.11 2.57 -0.01", "Ta -1.34 0.40 2.19", "Ta -1.35 0.40 -2.19", "Ta 1.33 0.46 2.21", "Ta 1.33 0.46 -2.22", "Ta 2.82 0.65 0.00", "Ta -2.81 0.66 0.00", "Ta 0.00 -2.04 2.32", "Ta 0.00 -2.05 -2.32", "Ta 3.06 -1.81 2.31", "Ta 3.06 -1.81 -2.31", "Ta -3.08 -1.82 2.31", "Ta -3.08 -1.82 -2.31"]}, "in_the_perfect_crystal": {"nearest_atoms": "14 Ta at 2.76–3.29 Å", "ang_off_its_site": 0.0, "host_atoms_that_moved_over_0.3_bonds": 0, "Lowdin_charge_e": 0.42, "moment_added_to_the_cell_muB": 0.0, "atoms": ["Co 0.00 0.00 0.00", "Ta 1.60 2.26 0.00", "Ta -1.60 -2.26 0.00", "Ta -1.60 2.26 0.00", "Ta 1.60 -2.26 0.00", "Ta 1.60 0.00 2.27", "Ta -1.60 0.00 -2.27", "Ta -1.60 0.00 2.27", "Ta 1.60 0.00 -2.27", "Ta 3.29 0.00 0.00", "Ta -3.29 0.00 0.00", "Ta 0.00 2.32 2.33", "Ta 0.00 -2.33 -2.33", "Ta 0.00 2.32 -2.33", "Ta 0.00 -2.33 2.33"]}}, "run_times": ["PBEsol relaxation of the host alone in the dipole's cell, with a search for lower electronic states, in our DFT code (408 atoms): 94 s on one H100.", "a search of a defect's sites and shapes, with the learned potential PET-OMat, 2 runs (252 to 408 atoms): 45 to 90 s each on 16 vCPUs (Intel Xeon).", "PBEsol relaxation of the defect in the dipole's cell, with a search for lower electronic states, in our DFT code, 4 runs (408 atoms): 82 to 86 s each on one H100.", "PBEsol relaxation of the host after the guest has left, in the dipole's cell, with a search for lower electronic states, in our DFT code (408 atoms): 100 s on one H100.", "PBEsol single point of the host alone in the dipole's cell, on a finer mesh, in our DFT code (408 atoms): 31 s on one H100.", "PBEsol single point of the defect in the dipole's cell, on a finer mesh, in our DFT code, 2 runs (408 atoms): 32 s each on one H100.", "r²SCAN single point of the defect in the dipole's cell, with a search for lower electronic states, in our DFT code (408 atoms): 146 s on one H100.", "r²SCAN single point of the host alone in the dipole's cell, with a search for lower electronic states, in our DFT code (408 atoms): 131 s on one H100.", "RPBE single point of the defect in the dipole's cell, with a search for lower electronic states, in our DFT code (408 atoms): 58 s on one H100.", "RPBE single point of the host alone in the dipole's cell, with a search for lower electronic states, in our DFT code (408 atoms): 87 s on one H100.", "PBEsol relaxation of the host alone in the perfect supercell, with a search for lower electronic states, in our DFT code (252 atoms): 33 s on one H100.", "PBEsol relaxation of the defect in the perfect supercell, with a search for lower electronic states, in our DFT code (252 atoms): 33 s on one H100.", "PBEsol single point of the host alone in the perfect supercell, on a finer mesh, in our DFT code (252 atoms): 27 s on one H100.", "PBEsol single point of the defect in the perfect supercell, on a finer mesh, in our DFT code (252 atoms): 25 s on one H100.", "r²SCAN single point of the defect in the perfect supercell, with a search for lower electronic states, in our DFT code (252 atoms): 33 s on one H100.", "r²SCAN single point of the host alone in the perfect supercell, with a search for lower electronic states, in our DFT code (252 atoms): 57 s on one H100.", "RPBE single point of the defect in the perfect supercell, with a search for lower electronic states, in our DFT code (252 atoms): 43 s on one H100.", "RPBE single point of the host alone in the perfect supercell, with a search for lower electronic states, in our DFT code (252 atoms): 38 s on one H100."]}